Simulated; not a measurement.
{"material": "R-3m Sb₂Te₃(0001) on F-43m InAs(111)A", "family": "junctions of semiconductors and insulators", "design": {"substrate": "InAs", "film": "Sb2Te3", "fit": 1}, "method": "One abrupt interface between two stoichiometric slabs in vacuum, at 0 K, with the film strained to the substrate. Indices are on the axes of each space group's standard setting. Each crystal was relaxed beforehand in r²SCAN+rVV10 in VASP. The learned potential PET-MAD ranked its faces and endings, and with D3 chose the arrangement, and but for magnetic metals and some other magnets set the film's thinning and inner displacements and each slab's far face, which DFT holds as they are. r²SCAN+rVV10 in our DFT code (PAW, 480 eV, dipole correction) relaxed up to 6 Å on each side of the interface, and the same atoms of each slab alone, for up to three pairs of endings. The values are those of the pair with the highest work of separation less the cost of its two cuts, which is the potential's less what the bare slabs gain in DFT. Band edges are those of the unstrained bulk crystals in HSE06, plus any spin–orbit shift, lined up by the atoms' potentials in each slab's middle, and followed to the interface along any field there. The spin–orbit shifts of InAs and Sb₂Te₃ are HSE06's own, on that build. They're how far the whole zone's edges move, against the mean potential, when the coupling is turned on. A bare slab's levels follow its field only until a band edge reaches the Fermi level, but the dipole follows it all the way, as the joined cell's levels do.", "check_against_measurements": {"summary": "The valence offsets were compared with published measurements on 103 pairs, whatever face was measured, and the conduction offsets on 40, many of them derived from measured gaps. They were 0.91 and 0.93 eV off (root mean square). Half of the valence offsets were within 0.38 eV, but 19 missed by over 1 eV, and the worst by 3.9 eV. Sorted afterwards, those with a face that is said to be made neutral by a partly filled plane, or with a warning of a field, did no better than predicting no change, and those with a gap of over 6 eV were about 1.2 eV off. The work and the dipole are unchecked. About a fifth of the library was added after this comparison: most of its magnets, ordered alloys and semimetals, every crystal of over 24 atoms, and those with Pr, Nd or a noble gas.", "properties": {"valence offset": {"bar": "missed, with a mean error in a change of 0.92 eV, against a bar of 0.35 and 1.76 for predicting no change", "least_change_taken_as_resolved": "0.95 eV"}, "conduction offset": {"bar": "missed, with a mean error in a change of 0.70 eV, against a bar of 0.35 and 1.42 for predicting no change", "least_change_taken_as_resolved": "0.95 eV"}}}, "known_limit": "Our DFT code often warns that a k-mesh, which is shifted off Γ, lacks the crystal's symmetry. For 107 bulk crystals with that warning, the HSE06 gaps were within 0.1 eV of VASP's. Its effect on the slabs is untested.", "warnings": ["Nothing tests how far the two crystals would react in time, or whether this interface could be grown. Other faces, endings or oxygen contents can give very different values."], "caution": "Some of these results are doubtful; see the notes after them.", "substrate": {"formula": "InAs", "space_group": "F-43m", "lattice_lengths_A": [6.088, 6.088, 6.088], "face": "(111)A", "cells_in_the_ending": 4, "outer_planes_before_relaxing": "In₃, As₄ at 0.9 Å", "on_the_relaxed_bare_face": "each element's outermost atom lies at a depth of 0.0 Å for In and 0.1 Å for As", "hse06_gap_eV": 0.27, "r2scan_rvv10_gap_without_spin_orbit_coupling_eV": 0.12, "spin_orbit_coupling_included": true, "bare_ionisation_energy_eV": 4.48, "bare_electron_affinity_eV": 4.2}, "film": {"formula": "Sb2Te3", "space_group": "R-3m", "lattice_lengths_A": [4.282, 4.282, 31.137], "face": "(0001)", "cells_in_the_ending": 1, "outer_planes_before_relaxing": "Te, Sb at 1.7 Å", "on_the_relaxed_bare_face": "each element's outermost atom lies at a depth of 0.0 Å for Te and 1.7 Å for Sb", "note": "The lattice lengths are the unstrained crystal's, and the bare levels the strained film's.", "hse06_gap_eV": null, "r2scan_rvv10_gap_without_spin_orbit_coupling_eV": 0.32, "spin_orbit_coupling_included": true, "bare_ionisation_energy_eV": null, "bare_electron_affinity_eV": null}, "fit": "4 cells of Sb₂Te₃(0001) on 4 of InAs(111)A, with [2-1-10] along [10-1], in 64.2 Å² and 116 atoms; the film is strained by +0.5% and +0.5% in the plane and −0.6% along its normal", "values": {"valence_offset_eV": null, "conduction_offset_eV": null, "work_of_separation_J_per_m2": 0.4, "shortest_distance_across_A": 3.15, "interface_dipole_eV": null, "alignment": null}, "standard_errors": {}, "definitions": {"valence_offset_eV": "The film's valence edge less the substrate's.", "conduction_offset_eV": "The film's conduction edge less the substrate's.", "work_of_separation_J_per_m2": "The energy to part the interface into two relaxed slabs, with the film still strained.", "shortest_distance_across_A": "The shortest distance between an atom of the substrate and one of the film.", "interface_dipole_eV": "How far joining raises the film's levels against the substrate's, from where a common vacuum level puts them."}, "search": ["the learned potential PET-MAD, with D3's dispersion, relaxed 32 placings of 2 pairs of endings, and has a work of separation of 0.44 J/m² for this one", "InAs(111)A is made neutral by a partly filled outer plane, and ends, before relaxing and in 4 cells of its face, in In₃, As₄ at 0.9 Å", "Sb₂Te₃ ends, before relaxing and in one cell of its face, in Te, Sb at 1.7 Å"], "other_endings": null, "bonding": "shortest distance across 3.15 Å (Te–In, the film's atom first); contacts within 1.17 times their covalent radii and 0.7 Å of both atoms' shortest: Te–In 4.7 per nm² at 3.15–3.16 Å", "structure": {"cell_A": [[8.609, 0.0, 0.0], [-4.305, 7.456, 0.0], [0.0, 0.0, 67.2]], "symbols": "In As As As As In In In In As As As As In In In In As As As As In In In In As As As As In In In In As As As As In In In In As As As As In In In In As As As As In In In Te Sb Te Sb Te Te Sb Te Sb Te Te Sb Te Sb Te Te Sb Te Sb Te Te Sb Te Sb Te Te Sb Te Sb Te Te Sb Te Sb Te Te Sb Te Sb Te Te Sb Te Sb Te Te Sb Te Sb Te Te Sb Te Sb Te Te Sb Te Sb Te", "substrate_atoms": 56, "positions_from_the_learned_potential_A": [[0.0, 7.45, 6.69], [2.04, 6.27, 8.19], [4.3, 2.35, 8.2], [-2.03, 6.27, 8.2], [-0.0, 2.48, 7.72], [0.0, 0.14, 8.89], [-2.02, 3.65, 8.89], [0.01, 7.45, 9.54], [2.02, 3.65, 8.89], [4.31, 7.45, 11.59], [6.46, 3.73, 11.59], [4.3, 0.0, 12.03], [2.16, 3.73, 11.59], [2.15, 1.24, 12.55], [-0.0, 4.97, 12.55], [6.46, 1.24, 12.55], [4.3, 4.97, 12.55], [2.15, 1.24, 15.19], [-0.0, 4.97, 15.19], [6.46, 1.24, 15.19], [4.3, 4.97, 15.19], [4.3, 2.49, 16.07], [2.15, 6.21, 16.07], [0.0, 2.49, 16.07], [-2.15, 6.21, 16.07], [4.3, 2.49, 18.7], [2.15, 6.21, 18.7], [0.0, 2.49, 18.7], [-2.15, 6.21, 18.7], [-2.15, 3.73, 19.58], [4.3, 7.46, 19.58], [2.15, 3.73, 19.58], [-0.0, 7.46, 19.58], [-2.15, 3.73, 22.22], [4.3, 7.46, 22.22], [2.15, 3.73, 22.22], [-0.0, 7.46, 22.22], [0.0, 4.97, 23.1], [2.15, 1.24, 23.1], [4.3, 4.97, 23.1], [6.46, 1.24, 23.1], [0.0, 4.98, 25.74], [2.15, 1.24, 25.72], [4.31, 4.99, 25.72], [6.47, 1.24, 25.71], [2.16, 6.23, 26.64], [4.31, 2.49, 26.55], [-2.16, 6.23, 26.64], [0.0, 2.48, 26.64], [2.44, 6.39, 29.27], [4.31, 2.49, 29.2], [-2.44, 6.39, 29.28], [0.01, 2.16, 29.28], [-1.99, 3.82, 29.51], [-0.0, 7.29, 29.51], [2.0, 3.82, 29.51], [0.05, 2.5, 60.51], [2.2, 1.26, 58.83], [2.2, 3.75, 56.87], [4.35, 2.5, 54.91], [2.2, 1.26, 53.22], [2.2, 3.74, 50.21], [0.05, 2.5, 48.52], [2.2, 1.26, 46.56], [2.2, 3.74, 44.59], [4.35, 2.5, 42.9], [2.2, 1.26, 39.89], [2.2, 3.74, 38.2], [0.04, 2.5, 36.24], [2.14, 1.22, 34.27], [2.2, 3.75, 32.63], [2.2, 6.23, 60.51], [4.35, 4.99, 58.83], [0.04, 0.02, 56.87], [-2.11, 6.23, 54.91], [4.35, 4.99, 53.22], [0.05, 0.02, 50.21], [2.2, 6.23, 48.52], [4.35, 4.99, 46.56], [0.05, 0.02, 44.59], [-2.11, 6.23, 42.9], [4.35, 4.99, 39.89], [0.05, 0.02, 38.2], [2.2, 6.23, 36.24], [4.36, 5.06, 34.27], [0.05, 0.02, 32.5], [4.35, 2.5, 60.51], [6.5, 1.26, 58.83], [-2.11, 3.75, 56.87], [0.05, 2.5, 54.91], [6.5, 1.26, 53.22], [-2.11, 3.74, 50.21], [4.35, 2.5, 48.52], [6.5, 1.26, 46.56], [-2.11, 3.74, 44.59], [0.05, 2.5, 42.9], [6.5, 1.26, 39.89], [-2.11, 3.74, 38.2], [4.35, 2.5, 36.23], [6.57, 1.22, 34.28], [-2.1, 3.75, 32.63], [-2.1, 6.23, 60.51], [0.04, 4.99, 58.83], [4.35, 0.02, 56.87], [2.2, 6.23, 54.91], [0.05, 4.99, 53.22], [4.35, 0.02, 50.21], [-2.11, 6.23, 48.52], [0.05, 4.99, 46.56], [4.35, 0.02, 44.59], [2.2, 6.23, 42.9], [0.05, 4.99, 39.89], [4.35, 0.02, 38.2], [-2.11, 6.23, 36.23], [0.06, 4.98, 34.31], [4.35, 0.01, 32.63]], "relaxed_positions_A": [[0.0, 7.45, 6.69], [2.04, 6.27, 8.19], [4.3, 2.35, 8.2], [-2.03, 6.27, 8.2], [-0.0, 2.48, 7.72], [0.0, 0.14, 8.89], [-2.02, 3.65, 8.89], [0.01, 7.45, 9.54], [2.02, 3.65, 8.89], [4.31, 7.45, 11.59], [6.46, 3.73, 11.59], [4.3, 0.0, 12.03], [2.16, 3.73, 11.59], [2.15, 1.24, 12.55], [0.0, 4.97, 12.55], [6.46, 1.24, 12.55], [4.3, 4.97, 12.55], [2.15, 1.24, 15.19], [0.0, 4.97, 15.19], [6.46, 1.24, 15.19], [4.3, 4.97, 15.19], [4.3, 2.49, 16.07], [2.15, 6.21, 16.07], [0.0, 2.49, 16.07], [-2.15, 6.21, 16.07], [4.3, 2.49, 18.7], [2.15, 6.21, 18.7], [0.0, 2.49, 18.7], [-2.15, 6.21, 18.7], [-2.15, 3.73, 19.58], [4.3, 7.46, 19.58], [2.15, 3.73, 19.58], [0.0, 7.46, 19.58], [-2.15, 3.73, 22.22], [4.3, 7.46, 22.22], [2.15, 3.73, 22.22], [0.0, 7.46, 22.22], [0.0, 4.97, 23.1], [2.15, 1.24, 23.1], [4.3, 4.97, 23.1], [6.46, 1.24, 23.1], [-0.01, 4.98, 25.75], [2.15, 1.25, 25.72], [4.3, 4.98, 25.72], [6.47, 1.24, 25.72], [2.17, 6.22, 26.65], [4.31, 2.49, 26.57], [-2.17, 6.23, 26.65], [0.0, 2.48, 26.65], [2.45, 6.38, 29.31], [4.32, 2.48, 29.24], [-2.47, 6.41, 29.31], [0.02, 2.16, 29.31], [-1.98, 3.84, 29.47], [-0.0, 7.26, 29.47], [2.01, 3.82, 29.47], [0.04, 2.51, 60.53], [2.19, 1.27, 58.84], [2.19, 3.75, 56.88], [4.34, 2.51, 54.92], [2.19, 1.26, 53.23], [2.19, 3.75, 50.22], [0.03, 2.51, 48.53], [2.19, 1.26, 46.57], [2.19, 3.75, 44.61], [4.34, 2.51, 42.92], [2.19, 1.26, 39.91], [2.19, 3.75, 38.22], [0.04, 2.5, 36.24], [2.14, 1.24, 34.27], [2.2, 3.74, 32.62], [2.19, 6.24, 60.53], [4.34, 5.0, 58.84], [0.03, 0.02, 56.88], [-2.12, 6.23, 54.92], [4.34, 4.99, 53.23], [0.03, 0.02, 50.22], [2.19, 6.23, 48.53], [4.34, 4.99, 46.57], [0.03, 0.02, 44.61], [-2.12, 6.23, 42.92], [4.34, 4.99, 39.91], [0.03, 0.02, 38.22], [2.19, 6.23, 36.24], [4.34, 5.05, 34.27], [0.04, 0.02, 32.5], [4.34, 2.51, 60.53], [6.49, 1.27, 58.84], [-2.12, 3.75, 56.88], [0.03, 2.51, 54.92], [6.49, 1.26, 53.23], [-2.12, 3.75, 50.22], [4.34, 2.51, 48.53], [6.49, 1.26, 46.57], [-2.12, 3.75, 44.61], [0.03, 2.51, 42.92], [6.49, 1.26, 39.91], [-2.12, 3.75, 38.22], [4.34, 2.5, 36.26], [6.54, 1.24, 34.28], [-2.1, 3.74, 32.62], [-2.12, 6.24, 60.53], [0.03, 5.0, 58.84], [4.34, 0.02, 56.88], [2.19, 6.23, 54.92], [0.03, 4.99, 53.23], [4.34, 0.02, 50.22], [-2.12, 6.23, 48.53], [0.03, 4.99, 46.57], [4.34, 0.02, 44.61], [2.19, 6.23, 42.92], [0.03, 4.99, 39.91], [4.34, 0.02, 38.22], [-2.12, 6.23, 36.24], [0.04, 4.99, 34.31], [4.35, 0.01, 32.62]], "largest_force_eV_per_A": 0.016}, "notes_on_the_results": {"warnings": ["InAs's bare levels, and so the dipole, are those of its partly filled plane, and may be far from a real surface's. So may the line-up, where the crystals hardly bond.", "Over the whole zone, and with spin–orbit coupling, HSE06 leaves Sb₂Te₃ next to no gap, so it has no band edges to line up.", "The comparison with measurements had no search of the whole zone, and took every spin–orbit shift from r²SCAN, so it doesn't test how the edges of InAs are found here."], "why_null": "Values of hse06_gap_eV, bare_ionisation_energy_eV, bare_electron_affinity_eV, valence_offset_eV, conduction_offset_eV, alignment, other_endings and interface_dipole_eV that aren't known to be sound are left out."}, "run_times": ["structure search with the learned potential PET-MAD and D3 (116 atoms): 248 s on 16 vCPUs (AMD EPYC).", "r²SCAN+rVV10 potentials and edges of a bulk crystal in our DFT code, 2 runs (2 to 5 atoms): 4 to 5 s each on 16 vCPUs (AMD EPYC).", "HSE06 band edges of a bulk crystal in our DFT code, 2 runs (2 to 5 atoms): 6 to 10 s each on 16 vCPUs (AMD EPYC).", "r²SCAN+rVV10 relaxation of a slab in our DFT code, 5 runs (56 to 116 atoms): 40 to 426 s each on 16 vCPUs (AMD EPYC).", "r²SCAN+rVV10 single point of a slab in our DFT code, 5 runs (56 to 116 atoms): 58 to 580 s each on 16 vCPUs (AMD EPYC).", "HSE06 band edges of InAs, at listed points and over the zone, in our DFT code (2 atoms): 9 s on 16 vCPUs (AMD EPYC).", "HSE06 band edges of InAs over the zone, without and with spin–orbit coupling, each started from r²SCAN, in our DFT code (2 atoms): 99 s on 16 vCPUs (Intel Xeon).", "HSE06 band edges of Sb₂Te₃, at listed points and over the zone, in our DFT code (5 atoms): 10 s on 16 vCPUs (AMD EPYC).", "HSE06 band edges of Sb₂Te₃ over the zone, without and with spin–orbit coupling, each started from r²SCAN, in our DFT code (5 atoms): 398 s on 16 vCPUs (Intel Xeon)."]}